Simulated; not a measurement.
{"formula": "ZrPoS", "space_group": "P3m1", "property": "Bader charges", "method": {"name": "r²SCAN+rVV10, with Bader's analysis of the density", "program": "our DFT code", "known_error": "In our tests on over 100 crystals, our DFT code's and VASP's mean charges of an element differed by 0.01 e in the median, and by about 0.3 e at most, in perchlorates, where our DFT code's match a calculation with all the electrons."}, "notes": ["A Bader charge is not an oxidation state: in a salt it's usually smaller, and in an alloy it also counts how the atoms share the space.", "Our own script averages the atoms' charges, and gives any maximum of the density on a bond between two like atoms of a non-metal or metalloid to those atoms.", "Electrons between the atoms, as in an electride, count as an atom's unless the density has a maximum there.", "The values leave out spin–orbit coupling.", "The remaining notes are on the crystal's structure and ground state.", "Nearly all the compounds of Po from which the hull is built are copies of like elements' compounds, so a missing competing phase is likelier than usual."], "structure": {"cell": {"a": 3.855, "c": 6.491}, "sites": [["Zr", "1a", 0, 0, 0], ["Po", "1b", "1/3", "2/3", 0.3114], ["S", "1c", "2/3", "1/3", 0.8058]], "relaxed_in": "r²SCAN+rVV10", "starting_structure": "a guess, made by putting other elements into another crystal's structure, with its cell estimated from like compounds, by learned potentials and a fit to DFT's volumes"}, "values": {"mean_charges_e": {"Zr": 1.87, "Po": -0.68, "S": -1.19}, "mean_basin_volumes_Å3": {"Zr": 14.3, "Po": 39.4, "S": 29.8}}, "ground_state": {"method": "r²SCAN+rVV10", "program": "our DFT code", "energy_above_hull_meV_per_atom": 33, "magnetic_order": "none"}, "notes_on_the_results": {"notes": ["The remaining notes are on the crystal's structure and ground state.", "Spin–orbit coupling takes the ground state's density of states at the Fermi level from 0.26 to 0.34 per eV per atom."]}, "run_times": {"this_property": ["Our DFT code, r²SCAN+rVV10 single point with Bader charges (3 atoms, 2,890 k-points): 42 s on 4 vCPUs (Intel Xeon)."]}}